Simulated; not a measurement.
{"material": "P6₃/mmc WS₂(0001) on P4₂/nmc ZrO₂(101)", "family": "junctions of semiconductors and insulators", "design": {"substrate": "ZrO2 P4_2/nmc", "film": "WS2", "fit": 1}, "method": "One abrupt interface between two stoichiometric slabs in vacuum, at 0 K, with the film strained to the substrate. Each crystal was relaxed beforehand in r²SCAN+rVV10 in VASP. The learned potential PET-MAD ranked its faces and endings, and with D3 chose the arrangement, and but for a ferromagnet set the film's thinning and inner displacements and each slab's far face, which DFT holds as they are. r²SCAN+rVV10 in our DFT code (PAW, 480 eV, dipole correction) relaxed up to 6 Å on each side of the interface, and the same atoms of each slab alone, for up to three pairs of endings. The values are those of the pair with the highest work of separation less what its two cuts cost in the potential. Band edges are those of the unstrained bulk crystals in HSE06, plus any spin–orbit shift from r²SCAN in VASP, lined up by the atoms' potentials in each slab's middle, and followed to the interface along any field there.", "check_against_measurements": {"summary": "The valence offsets were compared with published measurements on 103 pairs, whatever face was measured, and the conduction offsets on 40, many of them derived from measured gaps. They were 0.91 and 0.93 eV off (root mean square). Half of the valence offsets were within 0.38 eV, but 19 missed by over 1 eV, and the worst by 3.9 eV. Sorted afterwards, those with a face that is said to be made neutral by a partly filled plane, or with a warning of a field, did no better than predicting no change, and those with a gap of over 6 eV were about 1.2 eV off. The work and the dipole are unchecked. About a fifth of the library was added after this comparison: most of its magnets, ordered alloys and semimetals, every crystal of over 24 atoms, and those with Pr, Nd or a noble gas.", "properties": {"valence offset": {"bar": "missed, with a mean error in a change of 0.92 eV, against a bar of 0.35 and 1.76 for predicting no change", "least_change_taken_as_resolved": "0.95 eV"}, "conduction offset": {"bar": "missed, with a mean error in a change of 0.70 eV, against a bar of 0.35 and 1.42 for predicting no change", "least_change_taken_as_resolved": "0.95 eV"}}}, "warnings": ["Nothing tests whether the two crystals would react, or whether this interface could be grown. Other faces, endings or oxygen contents can give very different values."], "substrate": {"formula": "ZrO2", "space_group": "P4_2/nmc", "lattice_lengths_A": [3.596, 3.596, 5.201], "face": "(101)", "cells_in_the_ending": 1, "outer_planes_before_relaxing": "O₂, Zr₂ at 0.9 Å, O₂ at 1.6 Å, O₂ at 3.1 Å", "hse06_gap_eV": 5.69, "spin_orbit_coupling_included": true, "bare_ionisation_energy_eV": 8.26, "bare_electron_affinity_eV": 2.57}, "film": {"formula": "WS2", "space_group": "P6_3/mmc", "lattice_lengths_A": [3.167, 3.167, 12.419], "face": "(0001)", "cells_in_the_ending": 1, "outer_planes_before_relaxing": "S, W at 1.6 Å", "hse06_gap_eV": 1.5, "spin_orbit_coupling_included": true, "bare_ionisation_energy_eV": 5.4, "bare_electron_affinity_eV": 3.9}, "fit": "8 cells of WS₂(0001) on 3 of ZrO₂(101), with [11-20] along [10-1], in 68.2 Å² and 222 atoms; the film is strained by −0.2% and −1.7% in the plane and +1.1% along its normal", "values": {"valence_offset_eV": 2.87, "conduction_offset_eV": -1.31, "work_of_separation_J_per_m2": 0.35, "shortest_distance_across_A": 2.93, "interface_dipole_eV": 0.01, "alignment": "straddling (type I), with the lower conduction edge in WS₂ and the higher valence edge in WS₂"}, "standard_errors": {}, "definitions": {"valence_offset_eV": "The film's valence edge less the substrate's.", "conduction_offset_eV": "The film's conduction edge less the substrate's.", "work_of_separation_J_per_m2": "The energy to part the interface into two relaxed slabs, with the film still strained.", "shortest_distance_across_A": "The shortest distance between an atom of the substrate and one of the film.", "interface_dipole_eV": "How far joining raises the film's levels against the substrate's, from where a common vacuum level puts them."}, "search": ["the learned potential PET-MAD, with D3's dispersion, relaxed 32 placings, and has a work of separation of 0.40 J/m² for this one", "ZrO₂ ends, before relaxing and in one cell of its face, in O₂, Zr₂ at 0.9 Å, O₂ at 1.6 Å, O₂ at 3.1 Å", "WS₂ ends, before relaxing and in one cell of its face, in S, W at 1.6 Å"], "other_endings": [], "bonding": "shortest distance across 2.93 Å (S–O, the film's atom first); contacts within 1.17 times their covalent radii and 0.7 Å of both atoms' shortest: none", "structure": {"cell_A": [[0.0, 6.323, 0.0], [-10.788, 0.0, 0.0], [0.0, 0.0, 57.6]], "symbols": "O O Zr Zr O O O O Zr Zr O O O O Zr Zr O O O O Zr Zr O O O O Zr Zr O O O O Zr Zr O O O O Zr Zr O O O O Zr Zr O O O O Zr Zr O O O O Zr Zr O O O O Zr Zr O O O O Zr Zr O O O O Zr Zr O O O O Zr Zr O O O O Zr Zr O O O O Zr Zr O O O O Zr Zr O O O O Zr Zr O O O O Zr Zr O O O O Zr Zr O O O O Zr Zr O O S W S S W S S W S S W S S W S S W S S W S S W S S W S S W S S W S S W S S W S S W S S W S S W S S W S S W S S W S S W S S W S S W S S W S S W S S W S S W S S W S S W S S W S S W S S W S S W S", "substrate_atoms": 126, "positions_from_the_learned_potential_A": [[-5.41, 5.76, 6.87], [-7.19, 2.26, 7.08], [-7.17, 4.58, 7.81], [-5.4, 1.31, 7.7], [-5.39, 3.7, 8.38], [-7.2, 0.11, 8.64], [-5.4, 1.54, 9.78], [-7.19, 4.3, 10.05], [-7.19, 0.29, 10.69], [-5.39, 3.41, 10.64], [-5.39, 5.74, 11.27], [-7.19, 2.17, 11.55], [-5.39, 3.61, 12.73], [-7.19, 0.02, 13.02], [-7.19, 2.33, 13.62], [-5.39, 5.49, 13.62], [-5.39, 1.47, 14.21], [-7.19, 4.21, 14.5], [-5.39, 5.66, 15.69], [-7.19, 2.07, 15.98], [-7.19, 4.37, 16.57], [-5.39, 1.21, 16.57], [-5.39, 3.52, 17.17], [-7.19, 6.25, 17.46], [-5.39, 1.38, 18.65], [-7.19, 4.11, 18.94], [-7.19, 0.09, 19.53], [-5.39, 3.26, 19.53], [-5.39, 5.56, 20.12], [-7.19, 1.97, 20.42], [-5.4, 3.4, 21.61], [-7.18, 6.16, 21.88], [-7.15, 2.15, 22.5], [-5.38, 5.29, 22.44], [-5.37, 1.28, 23.12], [-7.26, 4.03, 23.35], [-5.46, 5.42, 24.46], [-7.17, 1.9, 24.79], [-7.19, 4.23, 25.42], [-5.35, 0.93, 25.4], [-5.41, 3.3, 26.07], [-7.21, 6.12, 26.24], [-1.82, 5.76, 6.87], [-3.59, 2.26, 7.08], [-3.58, 4.58, 7.81], [-1.8, 1.31, 7.7], [-1.79, 3.7, 8.38], [-3.6, 0.11, 8.64], [-1.8, 1.54, 9.78], [-3.59, 4.3, 10.05], [-3.59, 0.29, 10.69], [-1.8, 3.41, 10.64], [-1.8, 5.74, 11.27], [-3.6, 2.17, 11.55], [-1.8, 3.61, 12.73], [-3.6, 0.02, 13.02], [-3.6, 2.33, 13.62], [-1.8, 5.49, 13.62], [-1.8, 1.47, 14.21], [-3.6, 4.21, 14.5], [-1.8, 5.66, 15.69], [-3.6, 2.07, 15.98], [-3.6, 4.37, 16.57], [-1.8, 1.21, 16.57], [-1.8, 3.52, 17.17], [-3.6, 6.25, 17.46], [-1.8, 1.38, 18.65], [-3.6, 4.11, 18.94], [-3.6, 0.09, 19.53], [-1.8, 3.26, 19.53], [-1.8, 5.56, 20.12], [-3.6, 1.97, 20.42], [-1.8, 3.42, 21.61], [-3.59, 6.16, 21.9], [-3.58, 2.14, 22.51], [-1.78, 5.29, 22.49], [-1.77, 1.31, 23.12], [-3.61, 4.01, 23.38], [-1.9, 5.51, 24.56], [-3.57, 1.83, 24.85], [-3.64, 4.21, 25.45], [-1.66, 1.09, 25.32], [-1.75, 3.3, 26.03], [-3.89, 6.02, 26.35], [-9.01, 5.76, 6.87], [-10.79, 2.26, 7.08], [-10.77, 4.58, 7.81], [-8.99, 1.31, 7.7], [-8.98, 3.7, 8.38], [-0.01, 0.11, 8.64], [-8.99, 1.54, 9.78], [-10.78, 4.3, 10.05], [-10.79, 0.29, 10.69], [-8.99, 3.41, 10.64], [-8.99, 5.74, 11.27], [-0.0, 2.17, 11.55], [-8.99, 3.61, 12.73], [0.0, 0.02, 13.02], [0.0, 2.33, 13.62], [-8.99, 5.49, 13.62], [-8.99, 1.47, 14.21], [0.0, 4.21, 14.5], [-8.99, 5.66, 15.69], [0.0, 2.07, 15.98], [0.0, 4.37, 16.57], [-8.99, 1.21, 16.57], [-8.99, 3.52, 17.17], [0.0, 6.25, 17.46], [-8.99, 1.38, 18.65], [0.0, 4.11, 18.94], [0.0, 0.09, 19.53], [-8.99, 3.26, 19.53], [-8.99, 5.56, 20.12], [0.0, 1.97, 20.42], [-9.04, 3.42, 21.6], [-10.79, 6.19, 21.9], [-10.76, 2.19, 22.48], [-8.98, 5.31, 22.45], [-8.95, 1.28, 23.09], [-0.06, 4.08, 23.38], [-9.03, 5.48, 24.51], [-10.72, 1.92, 24.71], [-0.0, 4.3, 25.44], [-8.91, 1.03, 25.32], [-9.02, 3.33, 26.03], [-0.05, 6.22, 26.24], [-6.4, 3.41, 50.73], [-5.5, 1.83, 49.16], [-6.4, 3.41, 47.59], [-5.51, 1.83, 44.54], [-6.4, 3.41, 42.96], [-5.51, 1.83, 41.39], [-6.4, 3.4, 38.28], [-5.51, 1.82, 36.71], [-6.4, 3.4, 35.14], [-5.51, 1.82, 32.07], [-6.4, 3.4, 30.51], [-5.51, 1.8, 28.93], [-3.7, 1.83, 50.73], [-2.81, 0.25, 49.16], [-3.7, 1.83, 47.59], [-2.81, 0.25, 44.54], [-3.71, 1.83, 42.96], [-2.81, 0.25, 41.39], [-3.71, 1.82, 38.28], [-2.81, 0.23, 36.71], [-3.71, 1.81, 35.14], [-2.81, 0.24, 32.07], [-3.71, 1.82, 30.5], [-2.78, 0.25, 28.94], [-6.4, 0.25, 50.73], [-5.5, 4.99, 49.16], [-6.4, 0.25, 47.59], [-5.51, 4.99, 44.54], [-6.4, 0.25, 42.96], [-5.51, 4.99, 41.39], [-6.4, 0.23, 38.28], [-5.51, 4.98, 36.71], [-6.4, 0.23, 35.14], [-5.51, 4.99, 32.08], [-6.41, 0.24, 30.5], [-5.51, 4.98, 28.94], [-3.7, 4.99, 50.73], [-2.81, 3.41, 49.16], [-3.7, 4.99, 47.59], [-2.81, 3.41, 44.54], [-3.71, 4.99, 42.96], [-2.81, 3.41, 41.39], [-3.71, 4.98, 38.28], [-2.81, 3.4, 36.71], [-3.71, 4.98, 35.14], [-2.82, 3.4, 32.07], [-3.71, 4.99, 30.5], [-2.82, 3.41, 28.94], [-1.0, 3.41, 50.73], [-0.11, 1.83, 49.16], [-1.0, 3.41, 47.59], [-0.11, 1.83, 44.54], [-1.01, 3.41, 42.96], [-0.12, 1.83, 41.39], [-1.01, 3.4, 38.28], [-0.11, 1.82, 36.71], [-1.01, 3.4, 35.14], [-0.12, 1.82, 32.09], [-1.01, 3.4, 30.51], [-0.11, 1.82, 28.93], [-9.09, 1.83, 50.73], [-8.2, 0.25, 49.16], [-9.09, 1.83, 47.59], [-8.2, 0.25, 44.54], [-9.1, 1.83, 42.96], [-8.21, 0.25, 41.39], [-9.1, 1.82, 38.28], [-8.21, 0.23, 36.71], [-9.1, 1.81, 35.14], [-8.21, 0.24, 32.09], [-9.1, 1.83, 30.52], [-8.23, 0.25, 28.95], [-1.0, 0.25, 50.73], [-0.11, 4.99, 49.16], [-1.0, 0.25, 47.59], [-0.11, 4.99, 44.54], [-1.01, 0.25, 42.96], [-0.12, 4.99, 41.39], [-1.01, 0.23, 38.28], [-0.11, 4.98, 36.71], [-1.01, 0.23, 35.14], [-0.12, 4.98, 32.09], [-1.0, 0.24, 30.51], [-0.11, 4.96, 28.95], [-9.09, 4.99, 50.73], [-8.2, 3.41, 49.16], [-9.09, 4.99, 47.59], [-8.2, 3.41, 44.54], [-9.1, 4.99, 42.96], [-8.21, 3.41, 41.39], [-9.1, 4.98, 38.28], [-8.21, 3.4, 36.71], [-9.1, 4.98, 35.14], [-8.2, 3.4, 32.09], [-9.1, 4.98, 30.52], [-8.19, 3.41, 28.95]], "relaxed_positions_A": [[-5.41, 5.76, 6.87], [-7.19, 2.26, 7.08], [-7.17, 4.58, 7.81], [-5.4, 1.31, 7.7], [-5.39, 3.7, 8.38], [-7.2, 0.11, 8.64], [-5.4, 1.54, 9.78], [-7.19, 4.3, 10.05], [-7.19, 0.29, 10.69], [-5.39, 3.41, 10.64], [-5.39, 5.74, 11.27], [-7.19, 2.17, 11.55], [-5.39, 3.61, 12.73], [-7.19, 0.02, 13.02], [-7.19, 2.33, 13.62], [-5.39, 5.49, 13.62], [-5.39, 1.47, 14.21], [-7.19, 4.21, 14.5], [-5.39, 5.66, 15.69], [-7.19, 2.07, 15.98], [-7.19, 4.37, 16.57], [-5.39, 1.21, 16.57], [-5.39, 3.52, 17.17], [-7.19, 6.25, 17.46], [-5.39, 1.38, 18.65], [-7.19, 4.11, 18.94], [-7.19, 0.09, 19.53], [-5.39, 3.26, 19.53], [-5.39, 5.56, 20.12], [-7.19, 1.97, 20.42], [-5.4, 3.4, 21.61], [-7.19, 6.17, 21.87], [-7.16, 2.16, 22.51], [-5.39, 5.29, 22.44], [-5.38, 1.27, 23.12], [-7.23, 4.04, 23.34], [-5.42, 5.42, 24.47], [-7.18, 1.91, 24.77], [-7.19, 4.24, 25.42], [-5.36, 0.95, 25.38], [-5.41, 3.3, 26.05], [-7.18, 6.14, 26.24], [-1.82, 5.76, 6.87], [-3.59, 2.26, 7.08], [-3.58, 4.58, 7.81], [-1.8, 1.31, 7.7], [-1.79, 3.7, 8.38], [-3.6, 0.11, 8.64], [-1.8, 1.54, 9.78], [-3.59, 4.3, 10.05], [-3.59, 0.29, 10.69], [-1.8, 3.41, 10.64], [-1.8, 5.74, 11.27], [-3.6, 2.17, 11.55], [-1.8, 3.61, 12.73], [-3.6, 0.02, 13.02], [-3.6, 2.33, 13.62], [-1.8, 5.49, 13.62], [-1.8, 1.47, 14.21], [-3.6, 4.21, 14.5], [-1.8, 5.66, 15.69], [-3.6, 2.07, 15.98], [-3.6, 4.37, 16.57], [-1.8, 1.21, 16.57], [-1.8, 3.52, 17.17], [-3.6, 6.25, 17.46], [-1.8, 1.38, 18.65], [-3.6, 4.11, 18.94], [-3.6, 0.09, 19.53], [-1.8, 3.26, 19.53], [-1.8, 5.56, 20.12], [-3.6, 1.97, 20.42], [-1.79, 3.42, 21.61], [-3.59, 6.17, 21.89], [-3.59, 2.15, 22.52], [-1.79, 5.3, 22.49], [-1.78, 1.3, 23.11], [-3.59, 4.03, 23.36], [-1.87, 5.5, 24.55], [-3.58, 1.85, 24.8], [-3.64, 4.25, 25.45], [-1.69, 1.1, 25.31], [-1.76, 3.31, 26.02], [-3.84, 6.06, 26.33], [-9.01, 5.76, 6.87], [-10.79, 2.26, 7.08], [-10.77, 4.58, 7.81], [-8.99, 1.31, 7.7], [-8.98, 3.7, 8.38], [-0.01, 0.11, 8.64], [-8.99, 1.54, 9.78], [-10.78, 4.3, 10.05], [-10.79, 0.29, 10.69], [-8.99, 3.41, 10.64], [-8.99, 5.74, 11.27], [-0.0, 2.17, 11.55], [-8.99, 3.61, 12.73], [0.0, 0.02, 13.02], [0.0, 2.33, 13.62], [-8.99, 5.49, 13.62], [-8.99, 1.47, 14.21], [0.0, 4.21, 14.5], [-8.99, 5.66, 15.69], [0.0, 2.07, 15.98], [0.0, 4.37, 16.57], [-8.99, 1.21, 16.57], [-8.99, 3.52, 17.17], [0.0, 6.25, 17.46], [-8.99, 1.38, 18.65], [0.0, 4.11, 18.94], [0.0, 0.09, 19.53], [-8.99, 3.26, 19.53], [-8.99, 5.56, 20.12], [0.0, 1.97, 20.42], [-9.03, 3.42, 21.61], [-10.79, 6.19, 21.88], [-10.77, 2.2, 22.49], [-8.99, 5.31, 22.45], [-8.97, 1.28, 23.09], [-0.04, 4.09, 23.37], [-9.0, 5.48, 24.51], [-10.74, 1.94, 24.71], [-0.0, 4.31, 25.44], [-8.94, 1.03, 25.31], [-9.01, 3.34, 26.04], [-0.03, 6.22, 26.23], [-6.39, 3.41, 50.88], [-5.5, 1.83, 49.31], [-6.39, 3.42, 47.73], [-5.5, 1.83, 44.68], [-6.4, 3.42, 43.11], [-5.5, 1.84, 41.54], [-6.4, 3.4, 38.43], [-5.5, 1.82, 36.85], [-6.4, 3.4, 35.28], [-5.51, 1.82, 32.15], [-6.39, 3.41, 30.58], [-5.51, 1.81, 29.0], [-3.69, 1.83, 50.88], [-2.8, 0.25, 49.31], [-3.69, 1.83, 47.73], [-2.81, 0.25, 44.68], [-3.7, 1.83, 43.11], [-2.81, 0.25, 41.54], [-3.7, 1.82, 38.43], [-2.81, 0.24, 36.85], [-3.7, 1.82, 35.28], [-2.81, 0.25, 32.16], [-3.7, 1.82, 30.58], [-2.79, 0.25, 29.02], [-6.39, 0.25, 50.88], [-5.5, 5.0, 49.31], [-6.39, 0.25, 47.73], [-5.5, 5.0, 44.68], [-6.4, 0.25, 43.11], [-5.5, 5.0, 41.54], [-6.4, 0.24, 38.43], [-5.5, 4.98, 36.85], [-6.4, 0.24, 35.28], [-5.51, 4.99, 32.16], [-6.41, 0.24, 30.58], [-5.51, 4.99, 29.01], [-3.69, 5.0, 50.88], [-2.8, 3.41, 49.31], [-3.69, 5.0, 47.73], [-2.81, 3.42, 44.68], [-3.7, 5.0, 43.11], [-2.81, 3.42, 41.54], [-3.7, 4.98, 38.43], [-2.81, 3.4, 36.85], [-3.7, 4.98, 35.28], [-2.82, 3.41, 32.16], [-3.71, 4.99, 30.58], [-2.82, 3.41, 29.01], [-1.0, 3.41, 50.88], [-0.1, 1.83, 49.31], [-1.0, 3.42, 47.73], [-0.11, 1.83, 44.68], [-1.0, 3.42, 43.11], [-0.11, 1.84, 41.54], [-1.0, 3.4, 38.43], [-0.11, 1.82, 36.85], [-1.0, 3.4, 35.28], [-0.12, 1.83, 32.16], [-1.01, 3.4, 30.59], [-0.11, 1.83, 29.01], [-9.09, 1.83, 50.88], [-8.2, 0.25, 49.31], [-9.09, 1.83, 47.73], [-8.2, 0.25, 44.68], [-9.09, 1.83, 43.11], [-8.2, 0.25, 41.54], [-9.09, 1.82, 38.43], [-8.2, 0.24, 36.85], [-9.09, 1.82, 35.28], [-8.21, 0.25, 32.16], [-9.1, 1.83, 30.59], [-8.22, 0.25, 29.02], [-1.0, 0.25, 50.88], [-0.1, 5.0, 49.31], [-1.0, 0.25, 47.73], [-0.11, 5.0, 44.68], [-1.0, 0.25, 43.11], [-0.11, 5.0, 41.54], [-1.0, 0.24, 38.43], [-0.11, 4.98, 36.85], [-1.0, 0.24, 35.28], [-0.11, 4.98, 32.16], [-1.0, 0.24, 30.59], [-0.11, 4.97, 29.02], [-9.09, 5.0, 50.88], [-8.2, 3.41, 49.31], [-9.09, 5.0, 47.73], [-8.2, 3.42, 44.68], [-9.09, 5.0, 43.11], [-8.2, 3.42, 41.54], [-9.09, 4.98, 38.43], [-8.2, 3.4, 36.85], [-9.09, 4.98, 35.28], [-8.2, 3.41, 32.16], [-9.1, 4.99, 30.59], [-8.19, 3.41, 29.02]], "largest_force_eV_per_A": 0.044}, "run_times": ["structure search with the learned potential PET-MAD and D3 (222 atoms): 388 s on 16 vCPUs (Intel Xeon).", "r²SCAN+rVV10 potentials and edges of a bulk crystal in our DFT code, 2 runs (6 atoms): 4 to 7 s each on 16 vCPUs (AMD EPYC).", "HSE06 band edges of a bulk crystal in our DFT code, 2 runs (6 atoms): 6 to 10 s each on 16 vCPUs (AMD EPYC).", "r²SCAN+rVV10 relaxation of a slab in our DFT code, 3 runs (96 to 222 atoms): 45 to 847 s each on 16 vCPUs (AMD EPYC, Intel Xeon).", "r²SCAN+rVV10 single point of a slab in our DFT code, 3 runs (96 to 222 atoms): 45 to 239 s each on 16 vCPUs (AMD EPYC, Intel Xeon)."]}